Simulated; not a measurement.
{"formula": "K2IrTe3O12", "space_group": "C2/m", "property": "phonon spectrum", "method": {"name": "harmonic phonons by finite displacements in r²SCAN", "program": "Our DFT code for the forces and phonopy 4.13 for the interpolation, with our own scripts for the force constants and sums", "known_error": "In our tests of r²SCAN, 11 of 136 crystals with a measured structure had an imaginary mode, and in 7 crystals whose lowest mode was at 20i to 73i cm⁻¹, VASP's lay within 9 cm⁻¹ of it."}, "notes": ["The force constants are from frozen waves at 6 distinct wavevectors, on a superlattice that is at least 14 Å across.", "The LO–TO splitting is from Born charges and ε∞ found by perturbation theory in our DFT code with PBEsol+U, on the crystal as relaxed in PBEsol+U, with a U of 2.5 eV on Ir, so the longitudinal modes and the highest frequency are less sure than the rest.", "The zone's boundary is listed only where a wave doubles the cell.", "The dispersion's lines are in the reciprocal axes of the conventional cell, and run from Γ up to the wave that doubles the primitive cell. A point with * is interpolated, which is least sure for the lowest branches, and can make a real mode imaginary. At ζ = 0 the longitudinal modes have their shift for that direction.", "A negative frequency is an imaginary one.", "Wavevectors q are in the reciprocal axes of the conventional cell.", "The values leave out spin–orbit coupling.", "The remaining notes are on the crystal's structure and ground state.", "The magnetic orders were compared without spin–orbit coupling, which is strong on Ir, and can change which is lowest.", "r²SCAN can choose the wrong magnetic order, or give one to a crystal that really has none."], "caution": "Some of these results are doubtful; see the notes after them.", "structure": {"cell": {"a": 12.1, "b": 7.203, "c": 7.063, "beta": 123.39}, "sites": [["K", "4i", 0.364, 0, 0.6117], ["Ir", "2a", 0, 0, 0], ["Te", "2c", 0, 0, 0.5], ["Te", "4e", 0.25, 0.25, 0], ["O", "4i", 0.0813, 0, 0.3381], ["O", "4i", 0.3229, 0, 0.0631], ["O", "8j", 0.1213, 0.1992, 0.6825], ["O", "8j", 0.1328, 0.1969, 0.0937]], "relaxed_in": "r²SCAN", "starting_structure": "a guess, made by putting other elements into another crystal's structure, and relaxing or resizing it with learned potentials"}, "values": {"has_imaginary_modes": true, "most_imaginary_frequency_cm-1": -36, "most_imaginary_at": "q = (1/2, 1/2, 1/2)", "highest_frequency_cm-1": 816, "optical_frequencies_at_gamma_cm-1": [12, 36, 54, 67, 67, 82, 83, 130, 140, 143, 151, 164, 174, 201, 209, 221, 221, 230, 260, 261, 271, 276, 281, 308, 323, 337, 353, 372, 393, 428, 439, 441, 454, 455, 455, 503, 517, 532, 537, 620, 640, 640, 651, 696, 709, 727, 736, 747, 772, 782, 804], "frequencies_at_zone_boundary_cm-1": {"q = (1/2, 1/2, 1/2)": [-36, 43, 45, 51, 64, 66, 77, 81, 115, 129, 131, 145, 150, 159, 168, 172, 188, 198, 204, 210, 241, 250, 267, 283, 289, 306, 309, 310, 319, 336, 408, 410, 421, 425, 437, 445, 466, 476, 494, 514, 523, 550, 611, 642, 658, 668, 672, 703, 714, 749, 764, 786, 806, 808], "q = (1, 0, 0)": [20, 38, 39, 52, 67, 68, 75, 84, 121, 126, 127, 137, 160, 161, 162, 173, 183, 192, 204, 216, 249, 257, 280, 286, 288, 291, 313, 317, 324, 325, 391, 419, 421, 427, 431, 452, 471, 486, 490, 509, 515, 546, 615, 629, 638, 673, 698, 707, 736, 747, 751, 775, 784, 816], "q = (1, 0, 1/2)": [27, 53, 57, 62, 70, 71, 83, 96, 97, 106, 134, 136, 139, 151, 160, 163, 193, 203, 206, 212, 226, 259, 265, 275, 281, 290, 290, 311, 323, 348, 393, 416, 418, 429, 445, 452, 486, 490, 505, 513, 527, 529, 618, 638, 640, 662, 684, 692, 707, 734, 773, 777, 804, 808], "q = (0, 0, 1/2)": [33, 54, 57, 63, 68, 69, 81, 83, 84, 120, 131, 134, 137, 148, 162, 167, 187, 204, 216, 229, 246, 251, 275, 278, 288, 306, 311, 312, 319, 335, 403, 412, 417, 425, 429, 453, 470, 475, 499, 501, 515, 563, 620, 628, 635, 678, 700, 704, 716, 749, 776, 780, 807, 809], "q = (1/2, 1/2, 0)": [45, 52, 57, 64, 66, 71, 75, 80, 91, 103, 139, 140, 141, 151, 151, 169, 188, 202, 220, 235, 248, 251, 266, 277, 289, 303, 308, 317, 323, 331, 403, 416, 420, 426, 433, 452, 470, 476, 497, 499, 524, 544, 622, 649, 652, 673, 684, 717, 742, 744, 749, 779, 786, 809]}, "dispersion_cm-1": {"(ζ, 0, 0)": {"ζ = 0": [0, 0, 0, 12, 36, 56, 67, 80, 82, 83, 130, 140, 143, 151, 164, 174, 201, 214, 221, 230, 232, 260, 261, 276, 277, 281, 310, 323, 337, 353, 372, 393, 433, 439, 441, 455, 455, 486, 503, 526, 532, 545, 620, 640, 651, 684, 709, 727, 727, 736, 749, 772, 782, 804], "ζ = 1/2*": [27, 50, 53, 61, 66, 68, 78, 80, 89, 101, 114, 115, 147, 160, 165, 179, 191, 209, 216, 222, 241, 257, 275, 276, 278, 290, 315, 320, 324, 340, 387, 406, 417, 428, 438, 459, 470, 487, 502, 517, 519, 544, 617, 639, 654, 661, 707, 720, 730, 742, 748, 778, 779, 809], "ζ = 1": [20, 38, 39, 52, 67, 68, 75, 84, 121, 126, 127, 137, 160, 161, 162, 173, 183, 192, 204, 216, 249, 257, 280, 286, 288, 291, 313, 317, 324, 325, 391, 419, 421, 427, 431, 452, 471, 486, 490, 509, 515, 546, 615, 629, 638, 673, 698, 707, 736, 747, 751, 775, 784, 816]}, "(0, ζ, 0)": {"ζ = 0": [0, 0, 0, 12, 54, 60, 67, 67, 82, 83, 130, 140, 143, 151, 165, 174, 201, 209, 221, 227, 253, 260, 261, 271, 278, 281, 308, 323, 337, 353, 372, 393, 428, 439, 454, 455, 455, 484, 503, 517, 537, 549, 620, 640, 640, 696, 699, 727, 728, 747, 754, 772, 782, 804], "ζ = 1/6*": [-18, 31, 35, 48, 55, 61, 66, 68, 80, 84, 127, 138, 143, 155, 167, 168, 197, 207, 222, 229, 252, 257, 263, 271, 279, 286, 307, 320, 336, 349, 378, 397, 427, 438, 445, 454, 462, 484, 502, 515, 533, 549, 619, 642, 644, 694, 696, 720, 735, 746, 754, 772, 784, 806], "ζ = 1/2*": [35, 46, 55, 58, 69, 72, 78, 87, 92, 99, 115, 145, 151, 152, 158, 175, 179, 204, 215, 238, 243, 261, 266, 278, 290, 305, 306, 313, 314, 333, 401, 414, 418, 426, 436, 451, 463, 484, 498, 508, 523, 543, 614, 639, 667, 672, 698, 698, 742, 746, 759, 769, 790, 812], "ζ = 1": [20, 38, 39, 52, 67, 68, 75, 84, 121, 126, 127, 137, 160, 161, 162, 173, 183, 192, 204, 216, 249, 257, 280, 286, 288, 291, 313, 317, 324, 325, 391, 419, 421, 427, 431, 452, 471, 486, 490, 509, 515, 546, 615, 629, 638, 673, 698, 707, 736, 747, 751, 775, 784, 816]}, "(0, 0, ζ)": {"ζ = 0": [0, 0, 0, 12, 36, 67, 67, 73, 82, 83, 130, 142, 143, 151, 164, 176, 201, 209, 221, 230, 238, 260, 261, 274, 276, 281, 311, 323, 337, 353, 372, 393, 429, 439, 441, 455, 455, 485, 503, 523, 532, 561, 620, 640, 645, 651, 709, 727, 736, 747, 771, 772, 782, 804], "ζ = 1/12*": [-14, 18, 26, 32, 38, 66, 67, 75, 81, 83, 130, 136, 144, 156, 162, 175, 200, 209, 222, 229, 238, 259, 263, 276, 277, 280, 312, 321, 336, 352, 373, 395, 429, 438, 440, 455, 455, 485, 502, 521, 531, 561, 620, 640, 644, 653, 708, 722, 734, 749, 773, 773, 783, 805], "ζ = 1/4*": [32, 36, 49, 52, 60, 68, 76, 78, 81, 98, 121, 124, 150, 155, 161, 172, 193, 206, 221, 228, 240, 255, 269, 278, 283, 288, 313, 315, 331, 342, 385, 404, 428, 431, 434, 454, 458, 485, 501, 512, 523, 562, 620, 637, 637, 664, 707, 707, 726, 750, 776, 777, 794, 807], "ζ = 1/2": [33, 54, 57, 63, 68, 69, 81, 83, 84, 120, 131, 134, 137, 148, 162, 167, 187, 204, 216, 229, 246, 251, 275, 278, 288, 306, 311, 312, 319, 335, 403, 412, 417, 425, 429, 453, 470, 475, 499, 501, 515, 563, 620, 628, 635, 678, 700, 704, 716, 749, 776, 780, 807, 809]}}, "density_of_states": {"bin_width_cm-1": 50, "percent_of_modes": [3, 13, 7, 8, 7, 9, 8, 1, 8, 7, 5, 0, 5, 5, 4, 6, 2], "percent_imaginary": 0.2}, "mean_frequency_cm-1": null, "zero_point_energy_meV_per_atom": null, "vibrational_entropy_J_per_K_mol_atoms": null, "isochoric_heat_capacity_J_per_K_mol_atoms": null}, "ground_state": {"method": "r²SCAN", "program": "our DFT code", "energy_above_hull_meV_per_atom": 0, "magnetic_order": "antiferromagnetic"}, "notes_on_the_results": {"notes": ["There are imaginary modes at 1 of the 6 wavevectors that were calculated. The lowest calculated mode is 36i cm⁻¹ at q = (1/2, 1/2, 1/2). It has 66% of its kinetic energy on O, 17% on Ir and 16% on Te. O moves furthest. So the crystal would distort at 0 K, unless zero-point motion prevents it. Heat can make such a structure stable, which harmonic phonons can't show.", "The optical frequencies at Γ are without the shift of the longitudinal modes, which takes none above the highest.", "The sums over the modes don't count as values, since they need every mode to be real. With every imaginary mode, which is 0.2% of all, taken as a real one of the same size, the sums over the zone give a mean frequency of 361 cm⁻¹, a zero-point energy of 67.1 meV per atom, and at 298 K an entropy of 22.1 and a heat capacity of 18.8 J/(K·mol of atoms). The lowest gap in the spectrum runs from 353 to 372 cm⁻¹.", "The forces are those of its calculated antiferromagnetic order at 0 K.", "The remaining notes are on the crystal's structure and ground state.", "The crystal's relaxation began in space group R-3m with 18 atoms in the primitive cell, and didn't keep that symmetry.", "The ground state's band edges weren't searched for again with spin–orbit coupling, so its gap with that may be too wide.", "Without a U, the gap in r²SCAN of a compound with moments on an open d shell can be several times too narrow."]}, "run_times": {"this_property": ["Our DFT code, r²SCAN single point, 147 runs (spin-polarised): from 56 s to 4.7 min (both of those: 36 atoms, 108 k-points) on 16 vCPUs, summing to 6.3 h.", "Our DFT code, PBEsol+U single point, 4 runs (36 atoms, spin-polarised): from 13 s (24 k-points) to 63 s (96 k-points) on 16 vCPUs (Intel Xeon), summing to 2.6 min.", "Our DFT code, PBEsol+U search for the lowest filling of the orbitals (36 atoms, 4 k-points, spin-polarised, light settings): 92 s on 4 vCPUs (Intel Xeon).", "Our DFT code, PBEsol+U relaxation (36 atoms, 36 k-points, spin-polarised, 7 steps): 44 s on 16 vCPUs (Intel Xeon).", "Our DFT code, PBEsol+U single point with band energies, 2 runs (36 atoms, 90 k-points, spin-polarised): 49 s (bands at 25 k-points) and 1.7 min (bands at 97 k-points) on 16 vCPUs (Intel Xeon).", "Our DFT code, PBEsol+U DFPT permittivity and Born charges with their ground state (36 atoms, 90 k-points, further k-points of its own for the field's response, spin-polarised): 6.1 min on 16 vCPUs (Intel Xeon).", "phonopy, phonon spectrum and thermal properties from given force constants (18 atoms): 19 s on 4 vCPUs (Intel Xeon).", "phonopy, phonon density of states from given force constants (18 atoms): 6 s on 4 vCPUs (Intel Xeon).", "phonopy, phonon dispersion from given force constants (18 atoms): 2 s on 4 vCPUs (Intel Xeon).", "Together these used 103 vCPU-hours."]}}